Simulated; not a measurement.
{"formula": "K2Mg2PoO6", "space_group": "C2/m", "property": "orbital make-up of the electronic states", "method": {"name": "r²SCAN, with Löwdin's projections of the states", "program": "our DFT code", "known_error": "In our tests on 61 crystals, our DFT code and VASP agreed within 0.05 eV on a centre and 1 point on a share nine times in ten, but another choice of orbitals often changes a share by 10 to 60% of itself, and typically moves a centre by 0.1 eV, or by 0.3 for an early metal's d and 0.7 for a metal's p."}, "notes": ["Our DFT code projects the states on free atoms' orbitals, made orthogonal by Löwdin's method, and our own script averages over energy, so counts and shares are approximate.", "A shell's centre is the mean energy of the middle 80% of its filled states, over all its element's atoms, and its marks are the means around their 10% and 90% points. Its count includes its share of the bonds, so a formally empty shell has one too.", "What a shell has below the lowest energy that is counted, as in the 2s bands of N, O and F, is left out, so its count can be short.", "Energies are from the valence-band top, and states are counted down to −12 eV, or −17 for K 3p. A shell may have gaps between its marks, so its centre is a mean and needn't be a level. Weight in a distant band can pull a mark far out, and the centre too.", "The shares of the highest filled and the lowest empty state are means over any states that are degenerate with them. Those within 0.3 eV can differ, since a flatter band nearby can outweigh that state.", "These states are calculated without spin–orbit coupling, which would split Po 6p.", "The remaining notes are on the crystal's structure and ground state.", "Nearly all the compounds of Po from which the hull is built are copies of like elements' compounds, so a missing competing phase is likelier than usual."], "caution": "Some of these results are doubtful; see the notes after them.", "structure": {"cell": {"a": 5.466, "b": 9.365, "c": 6.566, "beta": 107.98}, "sites": [["K", "4g", 0, 0.1745, 0], ["Mg", "4h", 0, 0.335, 0.5], ["Po", "2c", 0, 0, 0.5], ["O", "4i", 0.2571, 0, 0.3283], ["O", "8j", 0.2217, 0.1628, 0.6732]], "relaxed_in": "r²SCAN", "starting_structure": "a guess, made by putting other elements into another crystal's structure, with its cell estimated from like compounds, by learned potentials and a fit to DFT's volumes"}, "values": {"filled_shells": {"K 3p": {"electrons_per_atom": 6.0, "centre_eV": -11.8, "lower_mark_eV": -12.3, "upper_mark_eV": -11.5}, "Po 6p": {"electrons_per_atom": 1.3, "centre_eV": -4.05, "lower_mark_eV": -4.3, "upper_mark_eV": -3.6}, "O 2p": {"electrons_per_atom": 5.2, "centre_eV": -1.49, "lower_mark_eV": -3.9, "upper_mark_eV": -0.3}}, "shares_within_0.3_eV_of_the_valence_band_top_percent": {"O 2p": 98, "the rest": 2}, "shares_within_0.3_eV_of_the_conduction_band_bottom_percent": {"O 2p": 59, "the rest": 41}, "shares_of_the_highest_filled_state_percent": {"O 2p": 99, "the rest": 1}, "shares_of_the_lowest_empty_state_percent": {"O 2p": 52, "the rest": 48}}, "ground_state": {"method": "r²SCAN", "program": "our DFT code", "energy_above_hull_meV_per_atom": 0, "magnetic_order": "none"}, "notes_on_the_results": {"notes": ["The highest energy at which K 3p holds most of the states is −11.39 eV, and the next band begins 1.35 eV above that.", "The rest of the states lies in shells that aren't named, such as most elements' outer s, or in no orbital, as between the atoms. At the conduction-band bottom it is so large that the named shells are a poor description. Most metals' empty p shells aren't projected on, so their neighbours' counts and shares take in part of that weight.", "The remaining notes are on the crystal's structure and ground state.", "Spin–orbit coupling narrows the gap in r²SCAN little, if at all. In our tests on such compounds of Pb, Bi or Po, that gap was typically 20 to 30% narrower than HSE06's, which may itself be too wide."]}, "run_times": {"this_property": ["Our DFT code, r²SCAN single point with density of states (11 atoms, 144 k-points, 1,296-point k-mesh for the density of states): 19 s on 16 vCPUs (Intel Xeon)."]}}